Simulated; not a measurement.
{"subject": "Diffusion of C along the coincidence interface of Ir(111) with Ta-terminated WC-type TaN(0001)", "series": ["Solutes and the host's own atoms diffusing along the coincidence interface of Ir(111) with Ta-terminated WC-type TaN(0001), in which the moving element changes", "Diffusion of C along interfaces of Ir (fcc), in which the liner or cap changes"], "method": "Plane-wave PAW r²SCAN, at a cutoff of 570 eV, with no spin–orbit coupling, zero-point energy, tunnelling or entropy. The periodic cell has 187 sites and one defect, 10.9 Å from its images. Its size is fixed, as are the atoms at its second interface, 13.4 Å away through the Ir and 10.9 Å on the other side. The perfect crystal's cell has 108 sites, and meshes that are about as dense. A learned potential proposed the defect's forms and the hops between them, some of several atoms at once, from 4.5 Å into the Ir, where heights are negative, to 1.0 Å beyond the interface. The guest wasn't tried on the sites of the TaN or inside that, where it may lie lower. An optimiser of ours then relaxed on r²SCAN's forces the forms that might be lowest, and the forms and saddles of the lowest routes, aiming at 0.03 eV/Å, on 4 k-points and with a Gaussian smearing of 0.25 eV. Those runs had no spin. Hops in which atoms pass from site to site in a ring round the cell were left out. Each relaxed hop was traced from end to end, in steps that move no atom by more than about 1 Å, so a short one may have no points but its ends and its top. No frequencies were calculated. Each energy is a single point on 25 k-points, with a search for lower electronic states, extrapolated from a smearing of 0.15 eV. There the program solves a few k-points and interpolates to the rest, and the search's trials take a coarser mesh. The other methods are such single points on r²SCAN's deciding structures, on 25 k-points, scaled to their own volume of Ir: PBEsol (480 eV, lengths × 0.9959) and RPBE (480 eV, lengths × 1.011). Lengths, charges and moments are r²SCAN's. A route is a chain of hops that carries C on without end, at least partly along the named direction, and its migration barrier is its highest point over that defect's lowest form. Each activation energy counts from the lowest state in its own cell, so where the interface binds the mover it can have a higher one than the crystal and still carry more. An activation energy adds the cost of forming that defect from the lowest state of C in the same cell, with the host's atoms taken from or given to the perfect crystal. C was made to travel only as an interstitial.", "known_errors": "In random cases without a gap, a second search, twice as hard and on another potential, changed the easiest direction's value by 0.03 eV on average (2% of the mean value), and by over 0.1 eV in 4 of 32, and the other direction's by 0.02 eV on average (1% of the mean value), and by over 0.1 eV in 3 of 32. In tests, mostly of metals' grain boundaries, a new search in a cell of about twice the area changed the easiest direction's value by 0.15 eV on average (8% of the mean value), and by over 0.1 eV in 7 of 12, and the other direction's by 0.13 eV on average (6% of the mean value), and by over 0.1 eV in 3 of 11. One ordered boundary or interface at 0 K isn't a real one, which is more disordered and has many routes.", "lab_check": "This sort missed its lab check, of activation energies along wires' interfaces. Differences between liners or caps were off by 0.39 eV, or 128% of their measured size. Real liners and caps are often amorphous, and ours are crystals.", "clean_interface": {"method": "r²SCAN", "surface_cells_of_wire_and_partner": [16, 13], "angle_between_their_shortest_lattice_vectors_deg": 13.9, "wire_strain_percent": 0, "partner_principal_strains_percent": [2.7, 2.7], "wire_thickness_A": 13.4, "partner_thickness_A": 10.9, "wire_atoms_in_a_full_layer": 16, "wire_atoms_added_at_the_interface": 0, "wires_outer_layers": [{"atoms": 16, "spacing_from_the_partners_first_layer_A": 2.27}], "pairs_across_the_interface": {"Ir-N": {"shortest_A": 3.61}, "Ir-Ta": {"shortest_A": 2.5, "within_3.73_A": {"pairs_per_nm2": 52.7, "mean_A": 3.01}}}, "work_of_separation_J_m2": 6.1, "work_of_parting_one_layer_within_the_wire_J_m2": 3.76, "found_by": "learned potentials' searches over translations and the number of the wire's atoms, with the lowest forms relaxed in r²SCAN. The orientation and termination were chosen, and the interface was kept sharp."}, "in_the_perfect_crystal": [{"defect": "C on a site", "searched": {"PET-MAD": {"starts": 5, "forms": 1}, "r²SCAN": {"forms": 1}}, "forms": [{"form": "A", "C": {"neighbours_A": {"Ir": [1.99, 1.99, 1.99, 1.99, 2.05]}, "next_atom_beyond_those_A": 3.32, "Voronoi_volume_A3": 11.3, "from_the_nearest_Ir_site_A": 1.87, "Bader_charge_e": -0.59}, "over_the_lowest_form_eV": {"r²SCAN": 0.0}}], "lowest_form_over_the_lowest_state_of_C_here_eV": {"r²SCAN": 0.56, "PBEsol": 0.84, "RPBE": 0.58}}, {"defect": "C as an interstitial", "searched": {"PET-MAD": {"starts": 23, "forms": 2, "paths": 8}, "r²SCAN": {"forms": 2, "paths": 1}}, "forms": [{"form": "A", "C": {"neighbours_A": {"Ir": [2.03, 2.03, 2.03, 2.03, 2.03, 2.03]}, "next_atom_beyond_those_A": 3.37, "Voronoi_volume_A3": 8.4, "Bader_charge_e": -0.67}, "over_the_lowest_form_eV": {"r²SCAN": 0.0}}, {"form": "B", "C": {"neighbours_A": {"Ir": [1.9, 1.9, 1.9, 1.9]}, "next_atom_beyond_those_A": 3.2, "Voronoi_volume_A3": 10.2, "Bader_charge_e": -0.52}, "over_the_lowest_form_eV": {"r²SCAN": 0.63}}], "lowest_form_over_the_lowest_state_of_C_here_eV": {"r²SCAN": 0.0, "PBEsol": 0.0, "RPBE": 0.0}, "main_hops": [{"hop": 1, "between_forms": ["A", "B"], "atoms_that_move_A": [["C", 1.66]], "C_at_the_top": {"neighbours_A": {"Ir": [1.85, 1.85, 1.85]}, "next_atom_beyond_those_A": 2.44, "Voronoi_volume_A3": 9.5, "Bader_charge_e": -0.49}, "top_over_its_two_ends_eV": {"r²SCAN": [1.55, 0.92]}, "top_over_the_lowest_form_eV": {"r²SCAN": 1.55}}], "lowest_route_in_any_direction": {"hops_in_a_repeat": 2, "repeat_A": 2.72, "highest_hop": 1, "migration_barrier_eV": {"r²SCAN": 1.55, "PBEsol": 1.73, "RPBE": 1.49}}}], "at_the_interface": [{"defect": "C on a site", "searched": {"PET-MAD": {"starts": 28, "forms": 15}, "r²SCAN": {"forms": 3}}, "forms": [{"form": "A", "C": {"height_A": -0.17, "neighbours_A": {"Ir": [2.01, 2.04], "Ta": [2.1, 2.15, 2.23]}, "next_atom_beyond_those_A": 2.79, "Voronoi_volume_A3": 12.5, "from_the_nearest_Ir_site_A": 1.64, "Bader_charge_e": -1.18}, "over_the_lowest_form_eV": {"r²SCAN": 0.0}}], "lowest_form_over_the_lowest_state_of_C_here_eV": {"r²SCAN": 1.03, "PBEsol": 1.11, "RPBE": 0.95}}, {"defect": "C as an interstitial", "searched": {"PET-MAD": {"starts": 121, "forms": 46, "paths": 335}, "r²SCAN": {"forms": 10, "paths": 7}}, "forms": [{"form": "A", "C": {"height_A": -0.0, "neighbours_A": {"Ir": [2.06, 2.06, 2.06], "Ta": [2.22, 2.22, 2.22]}, "next_atom_beyond_those_A": 3.12, "Voronoi_volume_A3": 10.5, "Bader_charge_e": -1.22}, "over_the_lowest_form_eV": {"r²SCAN": 0.0}}, {"form": "B", "C": {"height_A": -0.14, "neighbours_A": {"Ir": [1.98, 2.01, 2.06], "Ta": [2.13, 2.22, 2.24]}, "next_atom_beyond_those_A": 2.79, "Voronoi_volume_A3": 9.8, "Bader_charge_e": -1.13}, "over_the_lowest_form_eV": {"r²SCAN": 0.2}}, {"form": "C", "C": {"height_A": -0.0, "neighbours_A": {"Ir": [1.99, 2.01, 2.22], "Ta": [2.1, 2.18, 2.44]}, "next_atom_beyond_those_A": 2.95, "Voronoi_volume_A3": 10.2, "Bader_charge_e": -1.2}, "over_the_lowest_form_eV": {"r²SCAN": 0.83}}, {"form": "D", "C": {"height_A": -0.01, "neighbours_A": {"Ir": [1.92, 2.01, 2.03], "Ta": [2.11, 2.23, 2.24]}, "next_atom_beyond_those_A": 3.07, "Voronoi_volume_A3": 9.2, "Bader_charge_e": -1.24}, "over_the_lowest_form_eV": {"r²SCAN": 0.86}}, {"form": "E", "C": {"height_A": -0.15, "neighbours_A": {"Ir": [1.96, 2.0, 2.07], "Ta": [2.13, 2.14, 2.45]}, "next_atom_beyond_those_A": 2.83, "Voronoi_volume_A3": 9.8, "Bader_charge_e": -1.1}, "over_the_lowest_form_eV": {"r²SCAN": 1.05}}, {"form": "F", "C": {"height_A": -0.11, "neighbours_A": {"Ir": [1.9, 2.06, 2.09], "Ta": [1.99, 2.31, 2.35]}, "next_atom_beyond_those_A": 2.82, "Voronoi_volume_A3": 9.4, "Bader_charge_e": -1.17}, "over_the_lowest_form_eV": {"r²SCAN": 1.34}}], "lowest_form_over_the_lowest_state_of_C_here_eV": {"r²SCAN": 0.0, "PBEsol": 0.0, "RPBE": 0.0}, "main_hops": [{"hop": 1, "between_forms": ["B", "C"], "atoms_that_move_A": [["C", 1.56]], "C_at_the_top": {"height_A": -0.04, "neighbours_A": {"Ir": [1.92, 1.99], "Ta": [2.04, 2.11]}, "next_atom_beyond_those_A": 2.44, "Voronoi_volume_A3": 10.0, "Bader_charge_e": -1.18}, "top_over_its_two_ends_eV": {"r²SCAN": [1.02, 0.39]}, "top_over_the_lowest_form_eV": {"r²SCAN": 1.22}}, {"hop": 2, "between_forms": ["D", "F"], "atoms_that_move_A": [["C", 1.36]], "C_at_the_top": {"height_A": 0.13, "neighbours_A": {"Ir": [1.96, 2.03], "Ta": [1.98, 2.14]}, "next_atom_beyond_those_A": 2.49, "Voronoi_volume_A3": 9.7, "Bader_charge_e": -1.21}, "top_over_its_two_ends_eV": {"r²SCAN": [0.74, 0.26]}, "top_over_the_lowest_form_eV": {"r²SCAN": 1.6}}, {"hop": 3, "between_forms": ["C", "F"], "atoms_that_move_A": [["C", 2.44]], "C_at_the_top": {"height_A": -0.01, "neighbours_A": {"Ir": [1.87, 2.09], "Ta": [1.96, 2.19]}, "next_atom_beyond_those_A": 2.56, "Voronoi_volume_A3": 10.5, "Bader_charge_e": -1.16}, "top_over_its_two_ends_eV": {"r²SCAN": [1.74, 1.23]}, "top_over_the_lowest_form_eV": {"r²SCAN": 2.57}}, {"hop": 4, "between_forms": ["E", "D"], "atoms_that_move_A": [["C", 2.33]], "C_at_the_top": {"height_A": -0.1, "neighbours_A": {"Ir": [1.85, 2.06, 2.33], "Ta": [1.95, 2.24]}, "next_atom_beyond_those_A": 2.7, "Voronoi_volume_A3": 10.1, "Bader_charge_e": -1.11}, "top_over_its_two_ends_eV": {"r²SCAN": [1.7, 1.89]}, "top_over_the_lowest_form_eV": {"r²SCAN": 2.75}}], "lowest_route_along_[-101]": {"hops_in_a_repeat": 8, "repeat_A": {"[-101]": 5.44, "[1-21]": 9.42}, "highest_hop": 4, "migration_barrier_eV": {"r²SCAN": 2.75, "PBEsol": 2.69, "RPBE": 2.48}}, "lowest_route_along_[1-21]": {"hops_in_a_repeat": 8, "repeat_A": {"[-101]": 5.44, "[1-21]": 9.42}, "highest_hop": 4, "migration_barrier_eV": {"r²SCAN": 2.75, "PBEsol": 2.69, "RPBE": 2.48}}}], "result": {"in the perfect crystal": {"carried_in_r²SCAN_by": "C as an interstitial", "activation_energy_eV": {"r²SCAN": 1.55, "PBEsol": 1.73, "RPBE": 1.49}}, "along [-101]": {"carried_in_r²SCAN_by": "C as an interstitial", "activation_energy_eV": {"r²SCAN": 2.75, "PBEsol": 2.69, "RPBE": 2.48}}, "along [1-21]": {"carried_in_r²SCAN_by": "C as an interstitial", "activation_energy_eV": {"r²SCAN": 2.75, "PBEsol": 2.69, "RPBE": 2.48}}, "segregation_energy_eV_negative_if_bound": {"r²SCAN": -2.22, "PBEsol": -2.1, "RPBE": -1.93}, "easiest_top_over_the_lowest_state_in_the_perfect_crystal_eV": {"r²SCAN": 0.53, "PBEsol": 0.59, "RPBE": 0.55}, "easiest_direction_less_the_perfect_crystal_eV": {"r²SCAN": 1.2, "PBEsol": 0.96, "RPBE": 0.99}, "agreement": "The methods agree on the sign. In r²SCAN, PBEsol and RPBE the activation energy is higher along the interface. They span 0.24 eV, or 20% of the largest.", "with_the_segregation_energy_counted": {"about": "That difference plus the segregation energy is the change in the activation energy of the flux of C, while it's dilute and in equilibrium with the perfect crystal. A strongly bound one soon fills its sites, and then gains less.", "easiest_direction_less_the_perfect_crystal_eV": {"r²SCAN": -1.01, "PBEsol": -1.14, "RPBE": -0.94}, "agreement": "The methods agree on the sign. In r²SCAN, PBEsol and RPBE that flux has a lower activation energy along the interface. They span 0.20 eV, or 18% of the largest."}, "log10_rates": {"about": "The common logarithm of (kT/h) exp(−E/kT), per second, with that activation energy as E. The prefactor is assumed, and entropies and correlation are left out, so it may be off by a few powers of ten.", "at_100_C": {"easiest direction": {"r²SCAN": -24.3, "PBEsol": -23.4, "RPBE": -20.6, "spread": 3.7}, "perfect crystal": {"r²SCAN": -8.0, "PBEsol": -10.5, "RPBE": -7.2, "spread": 3.3}}, "at_400_C": {"easiest direction": {"r²SCAN": -7.4, "PBEsol": -7.0, "RPBE": -5.4, "spread": 2.0}, "perfect crystal": {"r²SCAN": 1.5, "PBEsol": 0.2, "RPBE": 2.0, "spread": 1.8}}}}, "structures": {"of": "C as an interstitial, at the interface, relaxed in r²SCAN", "cell_A": [[10.8748, 0.0, 0.0], [-5.4374, 9.4178, 0.0], [-5.4374, 3.1393, 24.319]], "interface_at_z_A": 12.16, "symbols": "Ir Ir Ir Ir Ir Ir Ir Ir Ir Ir Ir Ir Ir Ir Ir Ir N N N N N N N N N N N N N Ta Ta Ta Ta Ta Ta Ta Ta Ta Ta Ta Ta Ta Ir Ir Ir Ir Ir Ir Ir Ir Ir Ir Ir Ir Ir Ir Ir Ir Ir Ir Ir Ir Ir Ir Ir Ir Ir Ir Ir Ir Ir Ir Ir Ir Ir Ir Ir Ir Ir Ir Ir Ir Ir Ir Ir Ir Ir Ir Ir Ir Ir Ir Ir Ir Ir Ir Ir Ir Ir Ir Ir Ir Ir Ir Ir Ir Ir Ir Ir Ir Ir Ir Ir Ir Ir Ir Ir Ir Ir Ir Ir Ir Ta Ta Ta Ta Ta Ta Ta Ta Ta Ta Ta Ta Ta N N N N N N N N N N N N N Ta Ta Ta Ta Ta Ta Ta Ta Ta Ta Ta Ta Ta N N N N N N N N N N N N N Ta Ta Ta Ta Ta Ta Ta Ta Ta Ta Ta Ta Ta C", "lowest_form_A": [[-5.08, 3.49, 24.31], [-6.48, 5.9, 24.12], [-8.05, 8.19, 24.1], [-9.35, 10.52, 24.31], [-2.43, 3.3, 24.31], [-3.69, 5.77, 24.18], [-5.12, 8.14, 24.12], [-6.58, 10.38, 24.18], [0.36, 3.32, 24.12], [-1.06, 5.6, 24.1], [-2.48, 8.16, 24.12], [-3.82, 10.44, 24.12], [3.12, 3.53, 24.1], [1.63, 5.77, 24.04], [0.14, 8.1, 24.12], [-1.15, 10.58, 24.18], [-4.27, 4.31, 20.46], [-6.35, 6.48, 20.42], [3.69, 3.58, 20.42], [2.5, 8.65, 20.42], [1.63, 5.77, 20.4], [0.8, 2.9, 20.42], [0.4, 10.81, 20.46], [-0.44, 7.93, 20.42], [-1.3, 5.08, 20.42], [-7.56, 11.61, 20.46], [-2.55, 10.1, 20.45], [-3.4, 7.22, 20.45], [-5.48, 9.41, 20.45], [-2.58, 3.98, 21.91], [-4.75, 5.97, 21.91], [5.28, 3.02, 21.91], [-6.69, 8.13, 21.9], [3.24, 5.23, 21.88], [-3.04, 11.8, 21.9], [-8.69, 10.31, 21.91], [1.29, 7.44, 21.88], [0.36, 4.65, 21.88], [-5.88, 11.2, 21.91], [-0.79, 9.56, 21.91], [-1.69, 6.8, 21.9], [-3.81, 8.91, 21.89], [-3.81, 8.91, 2.2], [0.28, 1.9, 2.13], [-1.12, 4.22, 2.1], [-2.5, 6.54, 2.13], [-1.05, 8.87, 2.13], [3.03, 1.81, 2.12], [1.65, 4.2, 2.08], [0.26, 6.54, 2.08], [1.66, 8.93, 2.1], [5.73, 1.83, 2.09], [4.35, 4.17, 2.1], [2.98, 6.58, 2.08], [4.36, 8.96, 2.13], [8.43, 1.88, 2.09], [7.04, 4.19, 2.09], [5.65, 6.54, 2.13], [-2.44, 8.12, 4.35], [1.63, 1.07, 4.35], [0.27, 3.44, 4.31], [-1.09, 5.78, 4.31], [0.29, 8.11, 4.31], [4.36, 1.05, 4.32], [2.98, 3.42, 4.31], [1.63, 5.77, 4.3], [2.99, 8.12, 4.31], [7.08, 1.06, 4.31], [5.7, 3.41, 4.31], [4.33, 5.76, 4.31], [-5.18, 8.12, 4.35], [-1.08, 1.08, 4.32], [-2.45, 3.43, 4.31], [-3.83, 5.77, 4.32], [-1.07, 7.34, 6.54], [-2.45, 9.7, 6.54], [1.62, 2.65, 6.54], [0.29, 5.0, 6.53], [1.63, 7.32, 6.53], [0.27, 9.7, 6.52], [4.33, 2.65, 6.52], [2.97, 5.0, 6.53], [4.34, 7.32, 6.54], [2.98, 9.67, 6.52], [7.07, 2.63, 6.49], [5.71, 4.99, 6.52], [-3.8, 7.34, 6.54], [-5.18, 9.69, 6.54], [-1.09, 2.63, 6.52], [-2.42, 5.0, 6.52], [0.26, 6.55, 8.78], [-1.12, 8.94, 8.76], [2.96, 1.86, 8.74], [1.64, 4.2, 8.78], [2.98, 6.57, 8.78], [1.58, 8.89, 8.72], [5.67, 1.87, 8.67], [4.35, 4.25, 8.72], [5.75, 6.56, 8.76], [4.35, 8.88, 8.74], [8.43, 1.8, 8.67], [7.1, 4.23, 8.67], [-2.42, 6.57, 8.74], [-3.81, 8.91, 8.74], [0.26, 1.81, 8.76], [-1.05, 4.17, 8.72], [1.63, 5.77, 11.19], [0.18, 8.1, 11.05], [-1.13, 10.57, 11.01], [3.1, 3.53, 11.11], [4.36, 5.86, 11.05], [2.84, 8.16, 11.11], [1.56, 10.46, 10.85], [5.72, 3.48, 10.85], [-3.71, 5.76, 11.01], [-5.14, 8.11, 11.05], [-6.59, 10.4, 11.01], [-2.4, 3.37, 10.85], [-1.05, 5.62, 11.11], [-2.45, 8.16, 11.05], [-3.84, 10.46, 11.05], [0.34, 3.36, 11.05], [-2.51, 4.03, 13.3], [-4.73, 6.0, 13.3], [5.21, 3.06, 13.3], [4.21, 8.12, 13.3], [3.24, 5.24, 13.33], [2.38, 2.36, 13.3], [2.19, 10.23, 13.3], [1.29, 7.43, 13.33], [0.36, 4.64, 13.33], [-0.44, 1.75, 13.3], [-0.82, 9.57, 13.3], [-1.7, 6.83, 13.3], [-3.81, 8.91, 13.29], [-4.25, 4.33, 14.74], [4.53, 6.48, 14.79], [3.68, 3.58, 14.8], [2.5, 8.64, 14.8], [1.63, 5.77, 14.81], [0.79, 2.9, 14.79], [0.38, 10.82, 14.74], [-0.44, 7.93, 14.79], [-1.29, 5.09, 14.8], [-2.11, 2.16, 14.74], [-2.55, 10.11, 14.74], [-3.4, 7.22, 14.74], [-5.47, 9.4, 14.74], [-2.56, 3.84, 16.16], [-4.66, 6.01, 16.17], [5.39, 3.1, 16.16], [-6.73, 8.19, 16.18], [3.3, 5.28, 16.19], [2.46, 2.38, 16.18], [2.06, 10.36, 16.16], [1.22, 7.46, 16.19], [0.37, 4.57, 16.19], [-5.9, 11.09, 16.17], [-0.87, 9.63, 16.17], [-1.72, 6.74, 16.18], [-3.81, 8.91, 16.16], [-4.23, 4.32, 17.6], [-6.32, 6.5, 17.6], [3.72, 3.58, 17.6], [2.48, 8.68, 17.6], [1.63, 5.77, 17.6], [0.79, 2.87, 17.6], [0.38, 10.84, 17.6], [-0.46, 7.95, 17.6], [-1.31, 5.05, 17.6], [-7.58, 11.58, 17.6], [-2.55, 10.11, 17.6], [-3.4, 7.22, 17.6], [-5.48, 9.4, 17.6], [-2.56, 3.85, 19.04], [-4.66, 6.01, 19.04], [5.39, 3.1, 19.04], [-6.73, 8.19, 19.03], [3.3, 5.28, 19.02], [-2.97, 11.8, 19.03], [-8.82, 10.36, 19.04], [1.22, 7.46, 19.03], [0.37, 4.57, 19.02], [-5.9, 11.1, 19.04], [-0.87, 9.63, 19.04], [-1.73, 6.74, 19.03], [-3.81, 8.91, 19.04], [1.63, 12.05, 12.16]], "top_of_the_easiest_route_A": [[-5.08, 3.49, 24.31], [-6.48, 5.9, 24.12], [-8.05, 8.19, 24.1], [-9.35, 10.52, 24.31], [-2.43, 3.3, 24.31], [-3.69, 5.77, 24.18], [-5.12, 8.14, 24.12], [-6.58, 10.38, 24.18], [0.36, 3.32, 24.12], [-1.06, 5.6, 24.1], [-2.48, 8.16, 24.12], [-3.82, 10.44, 24.12], [3.12, 3.53, 24.1], [1.63, 5.77, 24.04], [0.14, 8.1, 24.12], [-1.15, 10.58, 24.18], [-4.27, 4.31, 20.46], [-6.35, 6.48, 20.42], [3.69, 3.58, 20.42], [2.5, 8.65, 20.42], [1.63, 5.77, 20.4], [0.8, 2.9, 20.42], [0.4, 10.81, 20.46], [-0.44, 7.93, 20.42], [-1.3, 5.08, 20.42], [-7.56, 11.61, 20.46], [-2.55, 10.1, 20.45], [-3.4, 7.22, 20.45], [-5.48, 9.41, 20.45], [-2.58, 3.98, 21.91], [-4.75, 5.97, 21.91], [5.28, 3.02, 21.91], [-6.69, 8.13, 21.9], [3.24, 5.23, 21.88], [-3.04, 11.8, 21.9], [-8.69, 10.31, 21.91], [1.29, 7.44, 21.88], [0.36, 4.65, 21.88], [-5.88, 11.2, 21.91], [-0.79, 9.56, 21.91], [-1.69, 6.8, 21.9], [-3.81, 8.91, 21.89], [-3.83, 8.85, 2.19], [0.25, 1.85, 2.13], [-1.15, 4.16, 2.09], [-2.53, 6.48, 2.11], [-1.08, 8.8, 2.12], [3.0, 1.75, 2.12], [1.62, 4.15, 2.08], [0.24, 6.48, 2.08], [1.64, 8.86, 2.1], [5.71, 1.76, 2.09], [4.33, 4.11, 2.08], [2.96, 6.52, 2.09], [4.34, 8.91, 2.13], [8.4, 1.82, 2.09], [7.01, 4.13, 2.08], [5.63, 6.49, 2.12], [-2.47, 8.0, 4.32], [1.59, 0.98, 4.33], [0.23, 3.35, 4.31], [-1.14, 5.68, 4.29], [0.25, 8.01, 4.3], [4.33, 0.94, 4.3], [2.95, 3.32, 4.3], [1.59, 5.68, 4.3], [2.96, 8.03, 4.32], [7.04, 0.96, 4.3], [5.66, 3.31, 4.3], [4.29, 5.67, 4.3], [-5.22, 8.02, 4.34], [-1.12, 0.99, 4.33], [-2.49, 3.33, 4.3], [-3.86, 5.66, 4.3], [-1.13, 7.2, 6.53], [-2.5, 9.52, 6.47], [1.55, 2.52, 6.5], [0.2, 4.87, 6.53], [1.58, 7.19, 6.55], [0.23, 9.54, 6.5], [4.29, 2.5, 6.47], [2.93, 4.87, 6.51], [4.3, 7.2, 6.54], [2.94, 9.55, 6.52], [7.02, 2.5, 6.49], [5.67, 4.86, 6.5], [-3.85, 7.2, 6.52], [-5.23, 9.56, 6.53], [-1.15, 2.51, 6.53], [-2.49, 4.86, 6.52], [0.21, 6.38, 8.79], [-1.18, 8.74, 8.73], [2.91, 1.64, 8.58], [1.54, 4.05, 8.66], [2.95, 6.4, 8.78], [1.55, 8.72, 8.74], [5.62, 1.67, 8.65], [4.3, 4.05, 8.65], [5.67, 6.38, 8.76], [4.29, 8.73, 8.74], [8.34, 1.64, 8.72], [7.04, 4.03, 8.7], [-2.51, 6.39, 8.76], [-3.89, 8.75, 8.73], [0.18, 1.66, 8.74], [-1.15, 4.01, 8.78], [1.56, 5.63, 11.18], [0.08, 7.9, 11.11], [-1.22, 10.33, 10.87], [2.82, 3.09, 10.67], [4.35, 5.58, 10.97], [2.85, 7.94, 11.04], [1.43, 10.26, 10.92], [5.65, 3.2, 10.83], [-3.8, 5.5, 11.02], [-5.23, 7.91, 11.09], [-6.67, 10.22, 11.05], [-2.53, 3.13, 10.96], [-1.14, 5.47, 11.17], [-2.55, 7.94, 11.03], [-3.92, 10.28, 11.06], [0.22, 3.21, 11.09], [-2.53, 4.09, 13.31], [-4.67, 6.18, 13.31], [5.4, 3.26, 13.31], [4.2, 8.35, 13.3], [3.32, 5.53, 13.53], [2.5, 2.51, 13.27], [2.17, 10.53, 13.29], [1.32, 7.55, 13.33], [0.35, 4.7, 13.34], [-0.42, 1.84, 13.29], [-0.73, 9.7, 13.27], [-1.63, 6.91, 13.32], [-3.74, 9.0, 13.29], [-4.21, 4.45, 14.77], [4.62, 6.64, 14.84], [3.74, 3.72, 14.82], [2.51, 8.8, 14.78], [1.63, 5.88, 14.84], [0.84, 2.99, 14.77], [0.44, 10.96, 14.73], [-0.4, 8.04, 14.78], [-1.26, 5.17, 14.79], [-2.08, 2.3, 14.76], [-2.51, 10.22, 14.72], [-3.35, 7.32, 14.77], [-5.43, 9.52, 14.75], [-2.53, 3.93, 16.18], [-4.61, 6.1, 16.19], [5.42, 3.2, 16.18], [-6.7, 8.29, 16.18], [3.33, 5.38, 16.25], [2.5, 2.47, 16.17], [2.08, 10.46, 16.17], [1.24, 7.56, 16.19], [0.4, 4.65, 16.19], [-5.86, 11.18, 16.17], [-0.84, 9.72, 16.16], [-1.69, 6.83, 16.18], [-3.77, 9.0, 16.16], [-4.21, 4.38, 17.61], [-6.29, 6.57, 17.62], [3.74, 3.64, 17.62], [2.49, 8.74, 17.61], [1.64, 5.83, 17.62], [0.82, 2.93, 17.6], [0.4, 10.9, 17.6], [-0.44, 8.01, 17.6], [-1.29, 5.11, 17.61], [-7.55, 11.64, 17.61], [-2.53, 10.17, 17.6], [-3.37, 7.28, 17.61], [-5.46, 9.46, 17.6], [-2.55, 3.88, 19.05], [-4.65, 6.04, 19.05], [5.4, 3.13, 19.05], [-6.72, 8.23, 19.04], [3.31, 5.31, 19.04], [-2.96, 11.83, 19.03], [-8.81, 10.4, 19.04], [1.23, 7.5, 19.03], [0.38, 4.6, 19.03], [-5.89, 11.13, 19.04], [-0.86, 9.66, 19.03], [-1.71, 6.77, 19.04], [-3.8, 8.94, 19.04], [3.22, 4.25, 12.06]]}, "run_times": ["search for forms and paths on the learned potential PET-MAD, 14 runs (108 to 188 atoms): 1 to 1,586 s each on 8 vCPUs (AMD EPYC, AMD EPYC 9755, Intel Xeon).", "search for forms and paths on the learned potential PET-MAD, 2 runs (187 to 188 atoms): 26 to 2,611 s each on 16 vCPUs (AMD EPYC 9755, Intel Xeon).", "r²SCAN relaxations of forms, paths and saddles in the DFT code, 20 runs (187 to 188 atoms): 472 to 2,525 s each on 16 vCPUs (AMD EPYC, AMD EPYC 9755, Intel Xeon, Intel Xeon 6975P-C, Intel Xeon Platinum 8488C).", "force constants on the learned potential PET-MAD, from which DFT's optimiser starts (187 atoms): 73 s on 8 vCPUs (AMD EPYC 9755).", "r²SCAN relaxations of forms, paths and saddles in the DFT code (187 atoms): 23 s on one H100.", "r²SCAN single point, with a search for lower electronic states, in the DFT code, 11 runs (187 to 188 atoms): 104 to 124 s each on one H100.", "PBEsol stresses of the perfect crystal, for its lattice, in the DFT code (1 atoms): 5 s on 16 vCPUs (AMD EPYC).", "PBEsol single point, with a search for lower electronic states, in the DFT code, 6 runs (108 to 188 atoms): 22 to 49 s each on one H100.", "RPBE stresses of the perfect crystal, for its lattice, in the DFT code (1 atoms): 5 s on 16 vCPUs (AMD EPYC).", "RPBE single point, with a search for lower electronic states, in the DFT code, 6 runs (108 to 188 atoms): 29 to 49 s each on one H100.", "r²SCAN single point, with a search for lower electronic states, in the DFT code, 2 runs (108 to 187 atoms): 49 to 92 s each on one H200.", "PBEsol single point, with a search for lower electronic states, in the DFT code, 2 runs (108 to 187 atoms): 20 to 44 s each on one H200.", "RPBE single point, with a search for lower electronic states, in the DFT code, 2 runs (108 to 187 atoms): 27 to 47 s each on one H200.", "r²SCAN relaxations of forms, paths and saddles in the DFT code, 4 runs (108 to 109 atoms): 224 to 365 s each on 8 vCPUs (AMD EPYC).", "r²SCAN single point, with a search for lower electronic states, in the DFT code, 4 runs (108 to 109 atoms): 472 to 705 s each on 16 vCPUs (AMD EPYC 9755, Intel Xeon 6975P-C)."]}